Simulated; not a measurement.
{"reaction": "Ru(CH2CHCH2)2 + N2H4 → Ru(CH2CHCH2)2(NH2)2", "what": "Oxidative addition in the gas: the metal inserts into the N–NH2 bond of N2H4.", "abbreviations": {"CH2CHCH2": "allyl"}, "about": "One reaction of two uncharged molecules in the gas. The first is a precursor for atomic layer or chemical vapour deposition, a fragment of one or the product of its earlier exchanges, and the other a co-reactant, etchant, by-product or radical that it may meet. Such reactions run where doses overlap, and are only analogues of those on a surface. The reaction was listed by rule, so the same pair may react faster in another way, and its molecules may never have been made. Each is taken as a monomer, though some, such as BH3 and many of Al's, dimerise. Formulas show which atoms are joined, and no multiple bonds.", "method": {"program": "PySCF 2.15.1, in Gaussian basis sets with density fitting. Elements beyond Kr have scalar-relativistic core potentials, and lighter ones no relativity.", "search": "The learned potential OrbMol-v2 searched each molecule's shapes, conformers and spins. It sought the path from random guesses with the bonds half made, and by drawing the free molecules together, and followed each saddle down on both sides. Isomers of one complex are taken to interconvert freely.", "structures": "The lowest few forms of each molecule and the lowest path's saddles were relaxed in ωB97X-D3(BJ), in def2-TZVP with def2-SVP on C and H. So were that path's intermediates, and the reactants' complex and the deepest one where the potential binds them by over 34 kJ/mol, in one whole spin. That functional also gave the harmonic vibrations (by finite differences), the dipoles, the Mayer bond orders and the Hirshfeld charges, whose free atoms are spherical, spin-restricted Hartree–Fock ones.", "energies": "Single points on those structures in def2-TZVPD, with no counterpoise correction. ωB97M-V is the main method, and each molecule has the spin that is lowest in it. Open shells are unrestricted, and so is a singlet saddle, pair's complex or molecule with a partly filled d shell, where ωB97X-D3(BJ) finds that lower. Those states were tested for stability only in that functional, from which the others start. The d⁰ molecules of Cr, Ru and Os were tested too, unless a doubt says otherwise, but are taken as open shells only where all four functionals prefer that by 8 kJ/mol or more, since exact exchange favours it. Other singlet molecules are restricted and untested. r²SCAN has no exact exchange, and usually puts barriers too low. Spin–orbit coupling is left out, but for the levels of free O, OH and halogen atoms, which are from separate first-order PBE0 runs in our DFT code.", "thermal_terms": "Ideal gases at 1 bar, of rigid rotors with unscaled harmonic vibrations, each in one conformer. The entropy of modes under about 100 cm⁻¹ is damped by Grimme's formula. All the methods share these terms.", "rates": "Transition-state theory from the free reactants over each saddle, with Eckart's tunnelling. That is in series with their meeting, as hard spheres 5 Å across, and with the products' parting, by detailed balance with such a meeting (or for a single product, with its falling apart at kT/h). They're forward rates, in the limit of high pressure, with any complex in a steady state. An error of 10 kJ/mol changes one eightfold at 300 °C. The shared entropies' error can be tenfold too, and isn't in the spread."}, "known_errors": ["Against measurements on small molecules, ωB97M-V missed three of our five marks. Its reaction enthalpies are off by 7 kJ/mol on average (8%) in 27 cases with no transition metal, which passed, and by 20 (24%) in 14 with one, which missed. Its 16 rates of abstraction are off threefold on average, which passed. Its 12 other rates are off twentyfold, and their changes between like cases by 106%, which missed. The worst are its only two of transition metals: Ti(NMe2)4 with NH3 is ten million times too slow, for no known reason, and Fe(CO)4 with H2, which changes spin, 20,000 times too fast. Its 20 activation energies are off by 7 kJ/mol (42%), which missed. In that order CCSD(T), which lacks that Ti case, is off by 6%, 16%, elevenfold, eightfold and 21%. Four more cases have no calculated rate. Nearly all the rates are of silanes and germanes, and none is of Mo, W, Ru, Rh or Ir, nor of an exchange between centres, a silylation, an addition to an oxo or a transfer of O.", "In 47 random cases with a rate, most of them small, a separate search from other random starts gave one over ten times higher in 1 (2%), by 300,000 times, and over ten times lower in 2.", "DFT refines only the potential's lowest saddle for a stage, unless that fails. "], "molecules": {"Ru(CH2CHCH2)2": {"spin": "singlet", "other_spins_over_it_kJ_mol": {"triplet": {"ωB97M-V": 5.4, "PW6B95-D3(BJ)": 14.0, "PBE0-D3(BJ)": 3.5, "r²SCAN-D4": 4.9}}, "charges_e": ["Ru +0.36"], "dipole_D": 0.32, "symmetry_number": 2}, "N2H4": {"spin": "singlet", "reacting_bonds": ["N–N 1.42 Å, order 1.08"], "charges_e": ["N -0.23"], "dipole_D": 2.04, "symmetry_number": 2}, "Ru(CH2CHCH2)2(NH2)2": {"spin": "singlet", "reacting_bonds": ["Ru–N 1.94 Å, order 0.85"], "charges_e": ["Ru +0.49"], "dipole_D": 1.68, "symmetry_number": 2}}, "the_parted_bond_in_the_product": "N–N 2.51 Å, order 0.06", "reaction_enthalpy_at_298_K_kJ_mol": {"ωB97M-V": -160.7, "PW6B95-D3(BJ)": -167.9, "PBE0-D3(BJ)": -167.7, "r²SCAN-D4": -211.6, "range": "50.9 kJ/mol, 29% of their mean size", "signs": "agree"}, "of_which_zero_point_kJ_mol": 7.6, "reaction_entropy_at_298_K_J_mol_K": -188.0, "ωB97M-V_reaction_free_energy_at_1_bar_kJ_mol": {"100 °C": -90.6, "200 °C": -72.4, "300 °C": -54.6, "400 °C": -37.2}, "paths": [{"whole_spin": "singlet", "tries": 232, "path": "The lowest found. A lower one may exist.", "stages": [{"no_barrier": "On the potential the free reactants can fall together into an intermediate with both the old and the new bonds with no barrier. ωB97X-D3(BJ) single points at 23 places on that approach, from +8 to -106 kJ/mol over those molecules in their lowest spins, show none over 4 kJ/mol, though one between two of them wouldn't show, and that functional and basis tend to bind more than ωB97M-V does."}, {"saddle_between": "an intermediate with both the old and the new bonds and the product, by descents in DFT", "imaginary_mode_cm-1": "1059i", "enthalpy_over_the_free_reactants_at_298_K_kJ_mol": {"ωB97M-V": 27.2, "PW6B95-D3(BJ)": 20.6, "PBE0-D3(BJ)": 17.1, "r²SCAN-D4": -23.6, "range": "50.8 kJ/mol, 230% of their mean size", "signs": "differ"}, "of_which_zero_point_kJ_mol": 0.9, "entropy_at_298_K_J_mol_K": -180.4, "parting": ["N–N 1.91 Å, order 0.59"], "forming": ["Ru–N 1.98 Å, order 0.69", "Ru–N 2.23 Å, order 0.46"], "charge_on_the_first_reactants_atoms_e": -0.07, "spin_on_them": 0.39, "structure_Å": "Ru 0.00 0.00 0.00; C -0.75 -1.92 -0.75; H -0.92 -2.07 -1.83; H -1.59 -2.20 -0.10; C 0.57 -2.03 -0.26; H 1.40 -2.20 -0.96; C 0.83 -1.63 1.09; H 1.87 -1.63 1.43; H 0.10 -1.90 1.87; C 0.74 1.91 0.76; H 0.35 2.69 0.09; H 0.69 2.16 1.83; C 1.80 1.09 0.31; H 2.49 0.65 1.04; C 1.76 0.59 -1.03; H 2.53 -0.12 -1.34; H 1.39 1.25 -1.82; N -1.89 0.48 0.36; H -2.71 -0.02 0.04; H -2.16 1.33 0.83; N -1.34 1.20 -1.32; H -1.98 0.76 -1.97; H -1.61 2.16 -1.17"}], "lowest_complexes_found": [{"what": "the reactants' complex", "enthalpy_over_the_free_reactants_at_298_K_kJ_mol": {"ωB97M-V": -106.0, "PW6B95-D3(BJ)": -98.0, "PBE0-D3(BJ)": -104.8, "r²SCAN-D4": -107.9, "range": "9.9 kJ/mol, 10% of their mean size", "signs": "agree"}, "entropy_at_298_K_J_mol_K": -169.4, "parting": ["N–N 1.43 Å, order 1.07"], "forming": ["Ru–N 2.18 Å, order 0.36", "Ru–N 3.09 Å, order 0.00"], "charge_on_the_first_reactants_atoms_e": -0.17}, {"what": "an intermediate with both the old and the new bonds", "enthalpy_over_the_free_reactants_at_298_K_kJ_mol": {"ωB97M-V": -93.8, "PW6B95-D3(BJ)": -83.0, "PBE0-D3(BJ)": -90.5, "r²SCAN-D4": -97.5, "range": "14.5 kJ/mol, 16% of their mean size", "signs": "agree"}, "entropy_at_298_K_J_mol_K": -179.7, "parting": ["N–N 1.45 Å, order 1.01"], "forming": ["Ru–N 2.19 Å, order 0.25", "Ru–N 2.19 Å, order 0.25"], "charge_on_the_first_reactants_atoms_e": -0.35}]}], "rates": {"°C": [100, 200, 300, 400], "log10_rate_constant_cm3_per_molecule_and_s": {"ωB97M-V": [-19.3, -18.4, -17.7, -17.2], "PW6B95-D3(BJ)": [-18.4, -17.7, -17.1, -16.7], "PBE0-D3(BJ)": [-17.9, -17.3, -16.8, -16.4], "r²SCAN-D4": [-12.5, -13.0, -13.2, -13.4], "range": [6.8, 5.4, 4.5, 3.8]}, "ωB97M-V_log10_chance_per_collision": [-9.9, -9.1, -8.5, -8.0], "ωB97M-V_limited_at_300_°C_by": "a saddle", "ωB97M-V_tunnelling_factor_at_the_highest_saddle": [2.1, 1.6, 1.4, 1.2]}, "doubts": ["A single product has to lose its energy in collisions, so at a reactor's low pressure the rate can be far lower, or the product may fall apart in another way.", "Some of these results are doubtful; see the notes after them."], "notes_on_the_results": {"doubts": ["The singlet saddle mixes spins (⟨S²⟩ is 0.19 in ωB97M-V, for 0), so one determinant describes it poorly, and nothing was projected out."]}, "run_times": ["search over shapes, conformers and spins, with the learned potential OrbMol-v2, 3 runs (6 to 23 atoms): 16 to 365 s each on 4 vCPUs (AMD EPYC).", "ωB97X-D3(BJ) relaxations and vibrations, and single points in four functionals, in PySCF, 2 runs (17 to 23 atoms): 1,658 to 4,503 s each on 8 vCPUs (AMD EPYC, Intel Xeon).", "ωB97X-D3(BJ) relaxations and vibrations, and single points in four functionals, in PySCF (6 atoms): 35 s on 4 vCPUs (AMD EPYC).", "search for a reaction's path, with the learned potential OrbMol-v2, 2 runs (23 atoms): 962 to 1,046 s each on 16 vCPUs (AMD EPYC).", "ωB97X-D3(BJ) single points along a path, in PySCF (23 atoms): 900 s on 8 vCPUs (Intel Xeon).", "ωB97X-D3(BJ) saddle search and vibrations, and single points in four functionals, in PySCF (23 atoms): 8,179 s on 8 vCPUs (Intel Xeon).", "ωB97X-D3(BJ) relaxation of a complex, its vibrations, and single points in four functionals, in PySCF, 2 runs (23 atoms): 1,671 to 2,139 s each on 8 vCPUs (AMD EPYC, Intel Xeon)."]}